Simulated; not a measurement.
{"material": "P-4m2 InGaP₂(100) [zincblende (110)] on P-4m2 AlInP₂(100) [zincblende (110)]", "family": "junctions of semiconductors and insulators", "design": {"substrate": "AlInP2", "film": "InGaP2", "fit": 1}, "method": "One abrupt interface between two stoichiometric slabs in vacuum, at 0 K, with the film strained to the substrate. Indices are on the axes of each space group's standard setting. Each crystal was relaxed beforehand in r²SCAN+rVV10 in VASP. The learned potential PET-MAD ranked its faces and endings, and with D3 chose the arrangement, and but for magnetic metals and some other magnets set the film's thinning and inner displacements and each slab's far face, which DFT holds as they are. r²SCAN+rVV10 in our DFT code (PAW, 480 eV, dipole correction) relaxed up to 6 Å on each side of the interface, and the same atoms of each slab alone, for up to three pairs of endings. The values are those of the pair with the highest work of separation less the cost of its two cuts, which is the potential's less what the bare slabs gain in DFT. Band edges are those of the unstrained bulk crystals in HSE06, plus any spin–orbit shift from r²SCAN in VASP, lined up by the atoms' potentials in each slab's middle, and followed to the interface along any field there.", "check_against_measurements": {"summary": "The valence offsets were compared with published measurements on 103 pairs, whatever face was measured, and the conduction offsets on 40, many of them derived from measured gaps. They were 0.91 and 0.93 eV off (root mean square). Half of the valence offsets were within 0.38 eV, but 19 missed by over 1 eV, and the worst by 3.9 eV. Sorted afterwards, those with a face that is said to be made neutral by a partly filled plane, or with a warning of a field, did no better than predicting no change, and those with a gap of over 6 eV were about 1.2 eV off. The work and the dipole are unchecked. About a fifth of the library was added after this comparison: most of its magnets, ordered alloys and semimetals, every crystal of over 24 atoms, and those with Pr, Nd or a noble gas.", "properties": {"valence offset": {"bar": "missed, with a mean error in a change of 0.92 eV, against a bar of 0.35 and 1.76 for predicting no change", "least_change_taken_as_resolved": "0.95 eV"}, "conduction offset": {"bar": "missed, with a mean error in a change of 0.70 eV, against a bar of 0.35 and 1.42 for predicting no change", "least_change_taken_as_resolved": "0.95 eV"}}}, "warnings": ["Under this face, AlInP₂'s ordered cell has planes with unlike shares of In and Al, where a random alloy's are alike. So its bare levels and the values belong to this ordering and ending, and needn't be the alloy's.", "Under this face, InGaP₂'s ordered cell has planes with unlike shares of In and Ga, where a random alloy's are alike. So its bare levels and the values belong to this ordering and ending, and needn't be the alloy's.", "AlInP₂ is a small ordered cell, which stands for a crystal whose mixed atoms are usually disordered. Its gap and band edges may differ from a random one's by a few tenths of an eV.", "InGaP₂ is a small ordered cell, which stands for a crystal whose mixed atoms are usually disordered. Its gap and band edges may differ from a random one's by a few tenths of an eV.", "Nothing tests how far the two crystals would react in time, or whether this interface could be grown. Other faces, endings or oxygen contents can give very different values."], "substrate": {"formula": "AlInP2", "space_group": "P-4m2", "lattice_lengths_A": [4.0, 4.0, 5.688], "face": "(100)", "cells_in_the_ending": 1, "outer_planes_before_relaxing": "AlP, InP at 2.0 Å", "on_the_relaxed_bare_face": "each element's outermost atom lies at a depth of 0.0 Å for P, 0.7 Å for Al and 2.1 Å for In", "hse06_gap_eV": 2.19, "r2scan_rvv10_gap_without_spin_orbit_coupling_eV": 1.84, "spin_orbit_coupling_included": true, "bare_ionisation_energy_eV": 5.96, "bare_electron_affinity_eV": 3.77}, "film": {"formula": "InGaP2", "space_group": "P-4m2", "lattice_lengths_A": [3.985, 3.985, 5.709], "face": "(100)", "cells_in_the_ending": 1, "outer_planes_before_relaxing": "GaP, InP at 2.0 Å", "on_the_relaxed_bare_face": "each element's outermost atom lies at a depth of 0.0 Å for P, 0.7 Å for Ga and 2.1 Å for In", "note": "The lattice lengths are the unstrained crystal's, and the bare levels the strained film's.", "hse06_gap_eV": 1.78, "r2scan_rvv10_gap_without_spin_orbit_coupling_eV": 1.39, "spin_orbit_coupling_included": true, "bare_ionisation_energy_eV": 5.76, "bare_electron_affinity_eV": 3.98}, "fit": "1 cell of InGaP₂(100) on 1 of AlInP₂(100), with [010] along [010], in 22.7 Å² and 44 atoms; the film is strained by +0.4% and −0.4% in the plane and +0.2% along its normal", "values": {"valence_offset_eV": 0.29, "conduction_offset_eV": -0.11, "work_of_separation_J_per_m2": 2.1, "shortest_distance_across_A": 2.36, "interface_dipole_eV": 0.09, "alignment": "between types I and II, as the two conduction edges are nearly level"}, "standard_errors": {}, "definitions": {"valence_offset_eV": "The film's valence edge less the substrate's.", "conduction_offset_eV": "The film's conduction edge less the substrate's.", "work_of_separation_J_per_m2": "The energy to part the interface into two relaxed slabs, with the film still strained.", "shortest_distance_across_A": "The shortest distance between an atom of the substrate and one of the film.", "interface_dipole_eV": "How far joining raises the film's levels against the substrate's, from where a common vacuum level puts them."}, "search": ["the learned potential PET-MAD, with D3's dispersion, relaxed 64 placings of 4 pairs of endings, and has a work of separation of 2.07 J/m² for this one", "AlInP₂ ends, before relaxing and in one cell of its face, in AlP, InP at 2.0 Å", "InGaP₂ ends, before relaxing and in one cell of its face, in GaP, InP at 2.0 Å", "AlInP₂'s indices are on its ordered cell's axes, and its (100) is the (110) face of its parent zincblende", "InGaP₂'s indices are on its ordered cell's axes, and its (100) is the (110) face of its parent zincblende"], "other_endings": ["in the same DFT with InGaP₂ ending in InP, GaP at 2.0 Å, which ranks 0.10 J/m² behind: valence offset +0.26 eV, conduction offset −0.14 eV, dipole −0.28 eV and work of separation 2.00 J/m², with a bare ionisation energy of 5.42 eV for InGaP₂ and P–Al nearest across (its joined cell's furthest atom, of P, moved 0.01 Å)", "in the same DFT with AlInP₂ ending in InP, AlP at 2.0 Å, which ranks 0.28 J/m² behind: valence offset +0.31 eV, conduction offset −0.09 eV, dipole +0.30 eV and work of separation 1.82 J/m², with a bare ionisation energy of 5.78 eV for AlInP₂ and Ga–P nearest across (its joined cell's furthest atom, of Ga, moved 0.01 Å)"], "bonding": "shortest distance across 2.36 Å (P–Al, the film's atom first); contacts within 1.17 times their covalent radii and 0.7 Å of both atoms' shortest: P–Al 4.4 per nm² at 2.36 Å, Ga–P 4.4 per nm² at 2.37 Å", "structure": {"cell_A": [[4.0, 0.0, 0.0], [0.0, 5.688, 0.0], [0.0, 0.0, 56.0]], "symbols": "In P Al P In P Al P In P Al P In P Al P In P Al P In P Ga P In P Ga P In P Ga P In P Ga P In P Ga P In P Ga P", "substrate_atoms": 20, "positions_from_the_learned_potential_A": [[3.99, 5.27, 7.54], [1.99, 3.94, 6.95], [2.0, 2.82, 9.04], [4.0, 1.53, 9.09], [0.0, 5.67, 11.13], [2.0, 4.11, 11.08], [2.0, 2.84, 13.1], [0.0, 1.55, 13.1], [0.0, 0.0, 15.1], [2.0, 4.14, 15.1], [2.0, 2.84, 17.1], [0.0, 1.55, 17.1], [0.0, 0.0, 19.1], [2.0, 4.14, 19.1], [2.0, 2.84, 21.08], [4.0, 1.54, 21.11], [4.0, 0.01, 23.14], [2.0, 4.14, 23.06], [1.99, 2.87, 25.05], [3.99, 1.55, 25.18], [1.99, 2.44, 48.49], [3.99, 1.09, 49.05], [3.99, 5.68, 46.93], [1.99, 4.37, 46.91], [1.99, 2.83, 44.87], [3.99, 1.28, 44.9], [3.98, 0.0, 42.9], [1.99, 4.39, 42.9], [1.99, 2.84, 40.9], [3.99, 1.3, 40.91], [3.98, 0.0, 38.91], [1.99, 4.39, 38.91], [1.99, 2.84, 36.91], [3.99, 1.3, 36.91], [3.98, 0.0, 34.92], [1.99, 4.39, 34.92], [1.99, 2.84, 32.92], [3.99, 1.3, 32.92], [3.99, 5.68, 30.95], [1.99, 4.38, 30.91], [1.99, 2.85, 28.89], [3.99, 1.3, 28.98], [4.0, 0.02, 27.0], [1.99, 4.39, 26.86]], "relaxed_positions_A": [[3.99, 5.27, 7.54], [1.99, 3.94, 6.95], [2.0, 2.82, 9.04], [4.0, 1.53, 9.09], [0.0, 5.67, 11.13], [2.0, 4.11, 11.08], [2.0, 2.84, 13.1], [0.0, 1.55, 13.1], [0.0, 0.0, 15.1], [2.0, 4.14, 15.1], [2.0, 2.84, 17.1], [0.0, 1.55, 17.1], [0.0, 0.0, 19.1], [2.0, 4.14, 19.1], [2.0, 2.84, 21.08], [4.0, 1.54, 21.11], [4.0, 0.01, 23.14], [2.0, 4.14, 23.06], [1.99, 2.87, 25.05], [3.99, 1.55, 25.18], [1.99, 2.44, 48.49], [3.99, 1.09, 49.05], [3.99, 5.68, 46.93], [1.99, 4.37, 46.91], [1.99, 2.83, 44.87], [3.99, 1.28, 44.9], [3.98, 0.0, 42.9], [1.99, 4.39, 42.9], [1.99, 2.84, 40.9], [3.99, 1.3, 40.91], [3.98, 0.0, 38.91], [1.99, 4.39, 38.91], [1.99, 2.84, 36.91], [3.99, 1.3, 36.91], [3.98, 0.0, 34.92], [1.99, 4.39, 34.92], [1.99, 2.84, 32.92], [3.99, 1.3, 32.92], [3.99, 5.68, 30.95], [1.99, 4.38, 30.91], [1.99, 2.85, 28.89], [3.99, 1.3, 28.98], [4.0, 0.02, 27.0], [1.99, 4.39, 26.86]], "largest_force_eV_per_A": 0.073}, "run_times": ["structure search with the learned potential PET-MAD and D3 (44 atoms): 132 s on 16 vCPUs (AMD EPYC).", "r²SCAN+rVV10 potentials and edges of a bulk crystal in our DFT code, 2 runs (4 atoms): 5 s each on 16 vCPUs (AMD EPYC).", "HSE06 band edges of a bulk crystal in our DFT code, 2 runs (4 atoms): 7 to 8 s each on 16 vCPUs (AMD EPYC).", "r²SCAN+rVV10 relaxation of a slab in our DFT code, 7 runs (20 to 44 atoms): 21 to 47 s each on 16 vCPUs (AMD EPYC).", "r²SCAN+rVV10 single point of a slab in our DFT code, 7 runs (20 to 44 atoms): 8 to 32 s each on 16 vCPUs (AMD EPYC, Intel Xeon)."]}